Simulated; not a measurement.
{"series": "Adsorption of AlMe3 on hydroxylated Al₂O₃, beyond DFT", "what_changes": "its form and face", "about": "These values are gathered from the members' own records, and the series may have further members that aren't given here. A pair of members is compared in the methods that have both. The methods disagree on it if two put it in opposite orders, each by more than any stated margin, and it's otherwise too close to tell if one is within that margin. Signs are counted likewise. A percentage is null where the mean size is within the margin. Agreement between methods doesn't show that they're right.", "quantities": [{"quantity": "adsorption energy, in eV", "methods_and_checks": ["Plane-wave PAW DFT, with one adsorbate in a periodic slab's cell. A learned potential proposed the poses, r²SCAN+rVV10 relaxed the best, and the other functionals took its lowest structure, which they relaxed again on metals and left as it was elsewhere, so another form may be lower in them. Each value is for the lowest structure found in which the adsorbate stays whole, counted from the clean slab and the free adsorbate, and is negative for binding. A member that reacted in every start, or in effect in its lowest structure, is missing. Reactions weren't searched for and no barrier was calculated, so a member with no remark on a lower product may be only metastable too. Members can also differ in their cell, as each one's coverage shows, and unlike surfaces in their slab's thickness and in how fully they're ended. The methods beyond DFT are single points on r²SCAN+rVV10's structures. The RPA takes the whole slab and PBEsol's orbitals, and rSE adds renormalised single excitations. A CCSD(T)-corrected value is RPA+rSE's on the slab, or failing that r²SCAN+rVV10's, plus CCSD(T)'s difference from it on a capped cluster."], "members": [{"member": "hydroxylated α-Al₂O₃(0001), with 15.3 bridging OH per nm²", "note": "0.7 per nm²; Al bonded to the surface's O at 1.93 Å; counted from the monomer, though its vapour can be largely dimers; in r²SCAN+rVV10 its class is unchecked against measurements; in RPA+rSE its class is unchecked against measurements", "RPA+rSE": -1.57, "RPA": -1.37, "r²SCAN+rVV10": -1.71, "rev-vdW-DF2": -1.49, "RPBE-D3": -1.49, "HSE06-D3": -1.78, "ωB97M-V": -1.71}, {"member": "amorphous Al₂O₃ with 7.2 OH per nm²", "note": "0.9 per nm²; Al bonded to the surface's O at 1.90 Å, with 1 O–H bond of the slab opened; counted from a metastable form of the clean slab; counted from the monomer, though its vapour can be largely dimers; the search also met a lower product of a reaction, at -1.95 eV in r²SCAN+rVV10; in r²SCAN+rVV10 its class is unchecked against measurements; in RPA+rSE its class is unchecked against measurements", "RPA+rSE": -1.8, "RPA": -1.61, "r²SCAN+rVV10": -1.9, "rev-vdW-DF2": -1.6, "RPBE-D3": -1.59, "HSE06-D3": -1.93, "ωB97M-V": -1.89}], "agreement": {"margin": 0.05, "all methods": {"on_each_member's_sign": {"agree": 2, "disagree": 0}, "on_each_pair's_order": {"agree": 1, "disagree": 0}}, "RPA against RPA+rSE": {"on_each_member's_sign": {"agree": 2, "disagree": 0}, "on_each_pair's_order": {"agree": 1, "disagree": 0}, "mean_difference": 0.195, "mean_absolute_difference_as_percent_of_the_mean_size": 11.6, "mean_absolute_difference_in_changes_between_members_as_percent_of_their_mean_size": 4.3}, "r²SCAN+rVV10 against RPA+rSE": {"on_each_member's_sign": {"agree": 2, "disagree": 0}, "on_each_pair's_order": {"agree": 1, "disagree": 0}, "mean_difference": -0.12, "mean_absolute_difference_as_percent_of_the_mean_size": 7.1, "mean_absolute_difference_in_changes_between_members_as_percent_of_their_mean_size": 17.4}, "rev-vdW-DF2 against RPA+rSE": {"on_each_member's_sign": {"agree": 2, "disagree": 0}, "on_each_pair's_order": {"agree": 1, "disagree": 0}, "mean_difference": 0.14, "mean_absolute_difference_as_percent_of_the_mean_size": 8.3, "mean_absolute_difference_in_changes_between_members_as_percent_of_their_mean_size": 52.2}, "RPBE-D3 against RPA+rSE": {"on_each_member's_sign": {"agree": 2, "disagree": 0}, "on_each_pair's_order": {"agree": 1, "disagree": 0}, "mean_difference": 0.145, "mean_absolute_difference_as_percent_of_the_mean_size": 8.6, "mean_absolute_difference_in_changes_between_members_as_percent_of_their_mean_size": 56.5}, "HSE06-D3 against RPA+rSE": {"on_each_member's_sign": {"agree": 2, "disagree": 0}, "on_each_pair's_order": {"agree": 1, "disagree": 0}, "mean_difference": -0.17, "mean_absolute_difference_as_percent_of_the_mean_size": 10.1, "mean_absolute_difference_in_changes_between_members_as_percent_of_their_mean_size": 34.8}, "ωB97M-V against RPA+rSE": {"on_each_member's_sign": {"agree": 2, "disagree": 0}, "on_each_pair's_order": {"agree": 1, "disagree": 0}, "mean_difference": -0.115, "mean_absolute_difference_as_percent_of_the_mean_size": 6.8, "mean_absolute_difference_in_changes_between_members_as_percent_of_their_mean_size": 21.7}}}]}